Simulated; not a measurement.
{"subject": "The ideal tensile strength of the Σ5 (310)[001] symmetric tilt boundary of Cu (fcc), with Ta in place of Cu", "series": ["Tensile strength of the Σ5 (310)[001] symmetric tilt boundary of Cu (fcc) with guests, at 4.9 atoms per nm²", "Tensile strength of grain boundaries of Cu (fcc) with Ta"], "method": "Plane-wave PAW DFT in VASP 6.6.1 (our patched build, which its runs name), at 0 K, without vibrations or spin–orbit coupling. A periodic bicrystal is stretched along its boundaries' normal, with its width held at the bulk's and no shear strain, and its atoms are relaxed at each step. The strength is the highest normal stress on that path. r²SCAN, PBEsol and RPBE each have a path of their own, on their own lattice and with their own random shaking. The cell is too small for a crack or a dislocation to start locally, so this is an ideal strength, far above a real one. The cell has 40 sites, is 3.6 Å across at its narrowest, and has two equivalent boundaries about 12 Å apart. Their starting form was proposed by a search on potentials, relaxed by DFT in our DFT code, and scaled to VASP's lattice. Strains count from that clean cell's height. Each boundary has one Ta atom for every 0.20 nm², started at the site that was lowest for it in a wider cell, though another may be lower at this coverage. Whether so much would gather there isn't tested. A large guest's path starts compressed, and that of a small one on a site may start stretched. The clean boundary is pulled in the same cell, which may be wider than its smallest repeat, and so weaker. The steps are of 3% strain, until the stress has fallen by a fifth, or for three steps after its highest. A bicrystal goes on past such a fall while it has slid more than it has opened, and for up to six steps after its highest while its stress is rising again. Two more, of 1.5% and 0.75%, then start from the highest point so far, and from any earlier peak that it fell a fifth from. Each step's start is shaken by 0.02 Å, and relaxed without symmetry, by an optimiser of ours, to 0.008 eV/Å, or until its stress is 30% under the highest. So a stress that is marked as not fully relaxed shows only where we stopped, and might have fallen to nothing. No test for saddles follows, and the highest point usually lies slightly past an instability. The datasets are Cu and Ta_pv, the cutoff is 450 eV, and the Gaussian smearing is 0.15 eV. The bicrystal's mesh is 8×5×1. Stresses are corrected for the basis's own (Pulay) stress, which was found from the bulk's energies, and is +0.9 GPa in r²SCAN. The k-points that are listed for the lattice's runs are counted before the crystal's symmetry reduced them. The paths have no spin. r²SCAN's highest point is also solved from a start with parallel moments on its transition metals, though a rough first run in PBEsol can remove weak ones.", "known_errors": "In our tests, other shaking and a finer k-mesh changed 15 strengths of six boundaries by a median 2%, but one by over 10% (Cu with Bi), and moved Cu's stresses before the peak by up to 9% of its strength, and Al's by about 5%. Merely rerunning an Ir boundary that rearranges changed its strength by up to 12%. Doubling the cell's narrow side lowered the strength of Mo's Σ5 (310) by 11%, and made the Σ3 (111) of Mo and W give way sooner too, but didn't change that of NiAl's Σ5 (310). A second code, our DFT code, with the unstretched cell's height and shear relaxed, gave seven r²SCAN strengths from 5% lower to 0.5% higher. ", "lab_check": "This sort passed its lab check, of the sign of a guest's effect in metals, but with no margin. By the median of two or three boundaries, r²SCAN had the right sign for 36 of 37 pairs of guest and metal that mechanical tests find embrittled, and for 4 of 6 that they find strengthened. Three of those six changes are within 2% of zero, and it wrongly has Th weaken Ir by about 30%. Two more pairs had too few values. Most of the measurements are loose, and the strengths' sizes are unchecked.", "the_clean_boundary": {"strain_percent_and_stress_GPa": {"r²SCAN": [[0.0, 1.0], [3.0, 5.9], [6.0, 10.0], [9.0, 12.5], [12.0, 15.1], [15.0, 17.3], [15.75, 17.5], [16.5, 10.7, "not fully relaxed"], [18.0, 11.9, "not fully relaxed"], [21.0, 11.5, "not fully relaxed"], [24.0, 10.8, "not fully relaxed"]], "PBEsol": [[0.0, 0.9], [3.0, 6.2], [6.0, 10.4], [9.0, 13.7], [12.0, 16.0], [15.0, 18.0], [16.5, 18.6], [17.25, 11.4, "not fully relaxed"], [18.0, 12.5, "not fully relaxed"]], "RPBE": [[0.0, 0.6], [3.0, 4.5], [6.0, 7.5], [9.0, 9.6], [12.0, 11.4], [15.0, 12.7], [15.75, 12.6], [16.5, 8.4, "not fully relaxed"], [18.0, 8.3, "not fully relaxed"]]}, "strength_GPa": {"r²SCAN": 17.5, "PBEsol": 18.6, "RPBE": 12.7}, "r²SCAN_at_the_highest_stress": {"mean_sideways_stress_GPa": 12.2, "shear_stress_on_the_plane_GPa": 0.0}, "r²SCAN_structures": {"most_stretched_bond": {"atoms": "Cu–Cu", "length_A": {"at_0_percent": 2.89, "at_the_highest_stress": 4.15}, "its_nearer_atom_from_a_boundary_A": 0.0}, "roomiest_hole": {"at_0_percent": {"radius_to_the_nearest_nucleus_A": 2.0, "that_atom's_first_distance_from_a_boundary_A": 2}, "at_the_highest_stress": {"radius_to_the_nearest_nucleus_A": 2.2, "that_atom's_first_distance_from_a_boundary_A": 1}, "at_24_percent_not_fully_relaxed": {"radius_to_the_nearest_nucleus_A": 3.0, "that_atom's_first_distance_from_a_boundary_A": 2}}, "largest_sideways_slip_between_neighbours_A": {"at_the_highest_stress": 0.2, "at_24_percent_not_fully_relaxed": 2.2}}}, "the_boundary_with_Ta": {"strain_percent_and_stress_GPa": {"r²SCAN": [[0.0, -1.6], [3.0, 4.2], [6.0, 9.5], [9.0, 13.6], [12.0, 16.8], [15.0, 19.2], [18.0, 20.9], [21.0, 22.0], [22.5, 22.3], [23.25, 15.2, "not fully relaxed"], [24.0, 15.0, "not fully relaxed"]], "PBEsol": [[0.0, -1.4], [3.0, 4.6], [6.0, 9.9], [9.0, 14.1], [12.0, 17.3], [15.0, 19.8], [18.0, 21.6], [21.0, 22.7], [24.0, 23.4], [24.75, 16.4, "not fully relaxed"], [25.5, 16.6, "not fully relaxed"], [27.0, 15.3, "not fully relaxed"]], "RPBE": [[0.0, -0.6], [3.0, 3.8], [6.0, 7.7], [9.0, 10.8], [12.0, 13.2], [15.0, 14.8], [18.0, 16.0], [21.0, 16.7], [22.5, 16.9], [23.25, 11.3, "not fully relaxed"], [24.0, 11.6, "not fully relaxed"]]}, "strength_GPa": {"r²SCAN": 22.3, "PBEsol": 23.4, "RPBE": 16.9}, "r²SCAN_at_the_highest_stress": {"mean_sideways_stress_GPa": 14.5, "shear_stress_on_the_plane_GPa": 0.0}, "r²SCAN_structures": {"most_stretched_bond": {"atoms": "Cu–Cu", "length_A": {"at_0_percent": 2.56, "at_the_highest_stress": 3.35}, "its_nearer_atom_from_a_boundary_A": 2.1}, "roomiest_hole": {"at_0_percent": {"radius_to_the_nearest_nucleus_A": 2.0, "that_atom's_first_distance_from_a_boundary_A": 2}, "at_the_highest_stress": {"radius_to_the_nearest_nucleus_A": 2.2, "that_atom's_first_distance_from_a_boundary_A": 0}, "at_24_percent_not_fully_relaxed": {"radius_to_the_nearest_nucleus_A": 2.8, "that_atom's_first_distance_from_a_boundary_A": 4}}, "largest_sideways_slip_between_neighbours_A": {"at_the_highest_stress": 0.1, "at_24_percent_not_fully_relaxed": 0.9}}}, "result": {"strength_GPa": {"r²SCAN": 22.3, "PBEsol": 23.4, "RPBE": 16.9}, "change_from_the_clean_boundary_percent": {"r²SCAN": 27.3, "PBEsol": 26.1, "RPBE": 32.3}, "agreement": "The methods span 28% of the highest strength. In r²SCAN, PBEsol and RPBE it's stronger than the clean boundary."}, "structure": {"about": "The bicrystal at its highest stress, relaxed in r²SCAN, in Cartesian Å. Its boundaries began near 0.5 and 0.0 of its height.", "cell": [[3.583, 0.0, 0.0], [0.0, 5.665, 0.0], [0.0, 0.0, 28.56]], "atoms": ["Cu 0.91 1.13 0.02", "Cu 0.91 3.24 1.36", "Cu 2.70 1.50 1.98", "Cu 0.91 5.48 2.39", "Cu 2.70 3.80 3.29", "Cu 0.91 2.05 4.01", "Cu 2.70 0.34 4.71", "Cu 0.91 4.29 5.44", "Cu 2.70 2.58 6.08", "Cu 0.91 0.87 6.77", "Cu 2.70 4.82 7.47", "Cu 0.91 3.11 8.17", "Cu 2.70 1.40 8.80", "Cu 0.91 5.35 9.54", "Cu 2.70 3.63 10.25", "Cu 0.91 1.88 10.97", "Cu 2.70 0.18 11.88", "Cu 0.91 4.16 12.29", "Cu 2.70 2.41 12.94", "Cu 2.70 4.54 14.26", "Cu 2.70 2.45 15.63", "Cu 0.91 4.18 16.24", "Cu 2.70 0.19 16.63", "Cu 0.91 1.86 17.53", "Cu 2.70 3.62 18.30", "Cu 0.91 5.35 19.02", "Cu 2.70 1.40 19.76", "Cu 0.91 3.11 20.38", "Cu 2.70 4.82 21.08", "Cu 0.91 0.86 21.79", "Cu 2.70 2.58 22.49", "Cu 0.91 4.28 23.11", "Cu 2.70 0.33 23.84", "Cu 0.91 2.05 24.56", "Cu 2.70 3.81 25.30", "Cu 0.91 5.48 26.21", "Cu 2.70 1.50 26.60", "Cu 0.91 3.23 27.23", "Ta 0.91 0.84 14.34", "Ta 2.70 4.83 28.56"]}, "run_times": ["r²SCAN stresses of the perfect crystal, for its lattice, in VASP (1 atoms): 138 s on 16 vCPUs (AMD EPYC).", "PBEsol stresses of the perfect crystal, for its lattice, in VASP (1 atoms): 50 s on 16 vCPUs (AMD EPYC).", "RPBE stresses of the perfect crystal, for its lattice, in VASP (1 atoms): 86 s on 16 vCPUs (AMD EPYC).", "r²SCAN relaxation in VASP, 22 runs (40 atoms): 963 to 9,530 s each on 32 vCPUs (AMD EPYC, Intel Xeon).", "r²SCAN single point from other starting moments in VASP (40 atoms): 1,206 s on 32 vCPUs (AMD EPYC).", "PBEsol relaxation in VASP, 21 runs (40 atoms): 345 to 6,182 s each on 32 vCPUs (AMD EPYC, Intel Xeon).", "RPBE relaxation in VASP, 20 runs (40 atoms): 503 to 2,928 s each on 32 vCPUs (AMD EPYC, Intel Xeon)."]}